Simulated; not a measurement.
{"reaction": "Si(OCH3)4 + AlH3 → SiH(OCH3)3 + AlH2(CH3O)", "what": "Exchange of ligands in the gas: CH3O on Si changes places with H on the Al of AlH3.", "about": "One reaction of two uncharged molecules in the gas. The first is a precursor for atomic layer or chemical vapour deposition, a fragment of one or the product of its earlier exchanges, and the other a co-reactant, etchant, by-product or radical that it may meet. Such reactions run where doses overlap, and are only analogues of those on a surface. The reaction was listed by rule, so the same pair may react faster in another way, and its molecules may never have been made. Each is taken as a monomer, though some, such as BH3 and many of Al's, dimerise. Formulas show which atoms are joined, and no multiple bonds.", "method": {"program": "PySCF 2.15.1, in Gaussian basis sets with density fitting. Elements beyond Kr have scalar-relativistic core potentials, and lighter ones no relativity.", "search": "The learned potential OrbMol-v2 searched each molecule's shapes, conformers and spins. It sought the path from random guesses with the bonds half made, and by drawing the free molecules together, and followed each saddle down on both sides. Isomers of one complex are taken to interconvert freely.", "structures": "The lowest few forms of each molecule and the lowest path's saddles were relaxed in ωB97X-D3(BJ), in def2-TZVP with def2-SVP on C and H. So were that path's intermediates, and the reactants' complex and the deepest one where the potential binds them by over 34 kJ/mol, in one whole spin. That functional also gave the harmonic vibrations (by finite differences), the dipoles, the Mayer bond orders and the Hirshfeld charges, whose free atoms are spherical, spin-restricted Hartree–Fock ones.", "energies": "Single points on those structures in def2-TZVPD, with no counterpoise correction. ωB97M-V is the main method, and each molecule has the spin that is lowest in it. Open shells are unrestricted, and so is a singlet saddle, pair's complex or molecule with a partly filled d shell, where ωB97X-D3(BJ) finds that lower. Those states were tested for stability only in that functional, from which the others start. The d⁰ molecules of Cr, Ru and Os were tested too, unless a doubt says otherwise, but are taken as open shells only where all four functionals prefer that by 8 kJ/mol or more, since exact exchange favours it. Other singlet molecules are restricted and untested. r²SCAN has no exact exchange, and usually puts barriers too low. Spin–orbit coupling is left out, but for the levels of free O, OH and halogen atoms, which are from separate first-order PBE0 runs in our DFT code.", "CCSD(T)": "On restricted Hartree–Fock orbitals with a frozen core, in def2-TZVPP, plus MP2's change on going to def2-QZVPP. It isn't extrapolated to a complete basis. Transition metals' outer s and p shells, and the d shells of Ga to Br and In to I, are correlated in these valence bases with no counterpoise correction, which overbinds their saddles and complexes (by up to 26 kJ/mol, or 39%, in a few tests in MP2).", "thermal_terms": "Ideal gases at 1 bar, of rigid rotors with unscaled harmonic vibrations, each in one conformer. The entropy of modes under about 100 cm⁻¹ is damped by Grimme's formula. All the methods share these terms.", "rates": "Transition-state theory from the free reactants over each saddle, with Eckart's tunnelling. That is in series with their meeting, as hard spheres 5 Å across, and with the products' parting, by detailed balance with such a meeting (or for a single product, with its falling apart at kT/h). They're forward rates, in the limit of high pressure, with any complex in a steady state. An error of 10 kJ/mol changes one eightfold at 300 °C. The shared entropies' error can be tenfold too, and isn't in the spread."}, "known_errors": ["Against measurements on small molecules, ωB97M-V missed three of our five marks. Its reaction enthalpies are off by 7 kJ/mol on average (8%) in 27 cases with no transition metal, which passed, and by 20 (24%) in 14 with one, which missed. Its 16 rates of abstraction are off threefold on average, which passed. Its 12 other rates are off twentyfold, and their changes between like cases by 106%, which missed. The worst are its only two of transition metals: Ti(NMe2)4 with NH3 is ten million times too slow, for no known reason, and Fe(CO)4 with H2, which changes spin, 20,000 times too fast. Its 20 activation energies are off by 7 kJ/mol (42%), which missed. In that order CCSD(T), which lacks that Ti case, is off by 6%, 16%, elevenfold, eightfold and 21%. Four more cases have no calculated rate. Nearly all the rates are of silanes and germanes, and none is of Mo, W, Ru, Rh or Ir, nor of an exchange between centres, a silylation, an addition to an oxo or a transfer of O.", "In 47 random cases with a rate, most of them small, a separate search from other random starts gave one over ten times higher in 1 (2%), by 300,000 times, and over ten times lower in 2.", "DFT refines only the potential's lowest saddle for a stage, unless that fails. "], "molecules": {"Si(OCH3)4": {"spin": "singlet", "reacting_bonds": ["Si–O 1.63 Å, order 1.21"], "charges_e": ["Si +0.55"], "dipole_D": 0.01, "symmetry_number": 2}, "AlH3": {"spin": "singlet", "reacting_bonds": ["Al–H 1.59 Å, order 0.95"], "charges_e": ["Al +0.49"], "dipole_D": 0.0, "symmetry_number": 6}, "SiH(OCH3)3": {"spin": "singlet", "reacting_bonds": ["Si–H 1.48 Å, order 0.97"], "charges_e": ["Si +0.50"], "dipole_D": 1.43, "symmetry_number": 1}, "AlH2(CH3O)": {"spin": "singlet", "reacting_bonds": ["Al–O 1.69 Å, order 1.17"], "charges_e": ["Al +0.56"], "dipole_D": 1.04, "symmetry_number": 1}}, "reaction_enthalpy_at_298_K_kJ_mol": {"ωB97M-V": -14.4, "PW6B95-D3(BJ)": -18.2, "PBE0-D3(BJ)": -17.0, "r²SCAN-D4": -18.0, "CCSD(T)": -15.5, "range": "3.8 kJ/mol, 23% of their mean size", "signs": "agree"}, "of_which_zero_point_kJ_mol": 6.0, "reaction_entropy_at_298_K_J_mol_K": 41.8, "ωB97M-V_reaction_free_energy_at_1_bar_kJ_mol": {"100 °C": -30.4, "200 °C": -35.1, "300 °C": -39.8, "400 °C": -44.6}, "paths": [{"whole_spin": "singlet", "tries": 296, "path": "The lowest found. A lower one may exist.", "stages": [{"saddle_between": "the reactants' complex and the products' complex, by descents on the potential, whose saddle is like this one", "imaginary_mode_cm-1": "118i", "enthalpy_over_the_free_reactants_at_298_K_kJ_mol": {"ωB97M-V": -29.0, "PW6B95-D3(BJ)": -37.0, "PBE0-D3(BJ)": -33.4, "r²SCAN-D4": -38.5, "range": "9.5 kJ/mol, 28% of their mean size", "signs": "agree"}, "of_which_zero_point_kJ_mol": 14.3, "entropy_at_298_K_J_mol_K": -158.9, "parting": ["Si–O 2.41 Å, order 0.18", "Al–H 1.82 Å, order 0.29"], "forming": ["Si–H 1.54 Å, order 0.66", "Al–O 1.74 Å, order 0.90"], "other_bonds_between_the_two": ["Si–Al 2.86 Å, order 0.16"], "charge_on_the_first_reactants_atoms_e": -0.03, "structure_Å": "C 0.00 0.00 0.00; H 0.25 0.19 -1.06; H 0.16 0.92 0.58; H -1.06 -0.28 0.08; O 0.84 -1.05 0.45; Si 1.31 -1.49 1.93; O -0.79 -0.55 2.65; C -0.85 0.61 3.46; H -0.24 1.41 3.01; H -1.89 0.97 3.54; H -0.46 0.42 4.47; O 1.82 -0.38 3.00; C 3.17 -0.25 3.43; H 3.21 0.60 4.13; H 3.84 -0.05 2.58; H 3.51 -1.16 3.95; O 2.64 -2.42 1.68; C 2.62 -3.51 0.77; H 2.54 -3.15 -0.27; H 1.78 -4.19 0.97; H 3.56 -4.07 0.88; Al -1.20 -2.18 3.11; H -2.10 -3.00 2.10; H -1.11 -2.52 4.66; H 0.46 -2.63 2.50"}], "lowest_complexes_found": [{"what": "the products' complex", "enthalpy_over_the_free_reactants_at_298_K_kJ_mol": {"ωB97M-V": -123.9, "PW6B95-D3(BJ)": -130.1, "PBE0-D3(BJ)": -124.7, "r²SCAN-D4": -128.3, "range": "6.2 kJ/mol, 5% of their mean size", "signs": "agree"}, "entropy_at_298_K_J_mol_K": -167.6, "parting": ["Si–O 1.90 Å, order 0.60", "Al–H 3.71 Å, order 0.00"], "forming": ["Si–H 1.49 Å, order 0.98", "Al–O 1.80 Å, order 0.71"], "other_bonds_between_the_two": ["O–Al 1.86 Å, order 0.60"], "charge_on_the_first_reactants_atoms_e": 0.04}, {"what": "the reactants' complex", "enthalpy_over_the_free_reactants_at_298_K_kJ_mol": {"ωB97M-V": -95.4, "PW6B95-D3(BJ)": -97.5, "PBE0-D3(BJ)": -94.1, "r²SCAN-D4": -97.5, "range": "3.4 kJ/mol, 4% of their mean size", "signs": "agree"}, "entropy_at_298_K_J_mol_K": -142.4, "parting": ["Si–O 1.68 Å, order 0.94", "Al–H 1.60 Å, order 0.93"], "forming": ["Si–H 3.11 Å, order 0.03", "Al–O 1.96 Å, order 0.45"], "charge_on_the_first_reactants_atoms_e": 0.3}]}], "rates": {"°C": [100, 200, 300, 400], "log10_rate_constant_cm3_per_molecule_and_s": {"ωB97M-V": [-10.6, -11.2, -11.6, -11.8], "PW6B95-D3(BJ)": [-9.7, -10.4, -10.8, -11.2], "PBE0-D3(BJ)": [-10.1, -10.7, -11.2, -11.4], "r²SCAN-D4": [-9.6, -10.2, -10.7, -11.0], "range": [1.0, 1.0, 0.9, 0.8]}, "ωB97M-V_log10_chance_per_collision": [-1.3, -1.9, -2.3, -2.5], "ωB97M-V_limited_at_300_°C_by": "a saddle", "ωB97M-V_tunnelling_factor_at_the_highest_saddle": [1.0, 1.0, 1.0, 1.0]}, "doubts": ["Some of these results are doubtful; see the notes after them."], "notes_on_the_results": {"doubts": ["Its highest saddle lies below the free reactants in electronic energy, where transition-state theory overstates the rate. No barrier was sought on the way into the complex before it."]}, "run_times": ["search over shapes, conformers and spins, with the learned potential OrbMol-v2, 4 runs (4 to 21 atoms): 13 to 131 s each on 4 vCPUs (AMD EPYC, Intel Xeon).", "ωB97X-D3(BJ) relaxations and vibrations, and single points in four functionals, in PySCF, 2 runs (17 to 21 atoms): 657 to 1,217 s each on 8 vCPUs (AMD EPYC, Intel Xeon).", "ωB97X-D3(BJ) relaxations and vibrations, and single points in four functionals, in PySCF, 2 runs (4 to 8 atoms): 15 to 79 s each on 4 vCPUs (AMD EPYC, Intel Xeon).", "search for a reaction's path, with the learned potential OrbMol-v2, 2 runs (25 atoms): 1,273 to 1,772 s each on 16 vCPUs (AMD EPYC, Intel Xeon).", "ωB97X-D3(BJ) saddle search and vibrations, and single points in four functionals, in PySCF (25 atoms): 1,885 s on 16 vCPUs (AMD EPYC).", "ωB97X-D3(BJ) relaxation of a complex, its vibrations, and single points in four functionals, in PySCF, 2 runs (25 atoms): 1,279 to 1,909 s each on 16 vCPUs (AMD EPYC).", "CCSD(T) in a triple-zeta basis, and MP2 in that and a quadruple-zeta one, in PySCF (21 atoms): 3,160 s on 32 vCPUs (AMD EPYC).", "CCSD(T) in a triple-zeta basis, and MP2 in that and a quadruple-zeta one, in PySCF, 2 runs (4 to 8 atoms): 7 to 126 s each on 4 vCPUs (AMD EPYC, Intel Xeon).", "CCSD(T) in a triple-zeta basis, and MP2 in that and a quadruple-zeta one, in PySCF (17 atoms): 2,056 s on 16 vCPUs (Intel Xeon)."]}